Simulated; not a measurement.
{"reaction": "SiCl(CH3)3 + SiH3NHSiH3 → Si(CH3)3(N(SiH3)2) + HCl", "site": "SiH3NHSiH3 stands for an imide bridge. The surface is silicon nitride.", "what": "Exchange. It breaks Si–Cl and H–N, and makes Si–N and H–Cl.", "about": "In area-selective deposition, unwanted growth often starts at a few sites or flaws of the surface that should stay bare. This is one first reaction at such a site, of a precursor, a fragment of one, an inhibitor, a co-reactant or a by-product. The second reactant is a small molecule that stands for one site of a surface, and its other groups only cap the bonds that would go on into the solid. It's free in the gas, so it lacks the solid's stiffness, crowding and neighbouring sites, and a cap that bends round and binds can set a value or a trend. Each molecule is taken as a monomer, though some dimerise, as many of Al's do. The entropies and rates are those of two free molecules, so they don't give a chance of sticking to a surface. The reaction was listed by rule, so the same pair may react faster in another way, and its molecules may never have been made. A complex may be held by a cap, and needn't be the lowest. Formulas show which atoms were joined at the start, and no multiple bonds.", "method": {"program": "PySCF 2.15.1, in Gaussian basis sets with density fitting. Elements beyond Kr have scalar-relativistic core potentials, and lighter ones no relativity.", "search": "The learned potential OrbMol-v2 searched each molecule's shapes, conformers and spins. It sought the path from random guesses with the bonds half made, and by drawing the free molecules together, and followed each saddle down on both sides. Isomers of one complex are taken to interconvert freely.", "structures": "The lowest few forms of each molecule and the lowest path's saddles were relaxed in ωB97X-D3(BJ), in def2-TZVP with def2-SVP on C and H. So were that path's intermediates, and the reactants' complex and the deepest one where the potential binds them by over 34 kJ/mol, in one whole spin. That functional also gave the harmonic vibrations (by finite differences), the dipoles, the Mayer bond orders and the Hirshfeld charges, whose free atoms are spherical, spin-restricted Hartree–Fock ones.", "energies": "Single points on those structures in def2-TZVPD, with no counterpoise correction. ωB97M-V is the main method, and each molecule has the spin that is lowest in it. Open shells are unrestricted, and so is a singlet saddle, pair's complex or molecule with a partly filled d shell, where ωB97X-D3(BJ) finds that lower. Those states were tested for stability only in that functional, from which the others start. The d⁰ molecules of Cr, Ru and Os were tested too, unless a doubt says otherwise, but are taken as open shells only where all four functionals prefer that by 8 kJ/mol or more, since exact exchange favours it. Other singlet molecules are restricted and untested. r²SCAN has no exact exchange, and usually puts barriers too low. Spin–orbit coupling is left out, but for the levels of free O, OH and halogen atoms, which are from separate first-order PBE0 runs in our DFT code.", "CCSD(T)": "On restricted Hartree–Fock orbitals with a frozen core, in def2-TZVPP, plus MP2's change on going to def2-QZVPP. It isn't extrapolated to a complete basis. Transition metals' outer s and p shells, and the d shells of Ga to Br and In to I, are correlated in these valence bases with no counterpoise correction, which overbinds their saddles and complexes (by up to 26 kJ/mol, or 39%, in a few tests in MP2).", "thermal_terms": "Ideal gases at 1 bar, of rigid rotors with unscaled harmonic vibrations, each in one conformer. The entropy of modes under about 100 cm⁻¹ is damped by Grimme's formula. All the methods share these terms.", "rates": "Transition-state theory from the free reactants over each saddle, with Eckart's tunnelling. That is in series with their meeting, as hard spheres 5 Å across, and with the products' parting, by detailed balance with such a meeting (or for a single product, with its falling apart at kT/h). They're forward rates, in the limit of high pressure, with any complex in a steady state. An error of 10 kJ/mol changes one eightfold at 300 °C. The shared entropies' error can be tenfold too, and isn't in the spread."}, "known_errors": ["Against measurements on small molecules, ωB97M-V missed three of our five marks. Its reaction enthalpies are off by 7 kJ/mol on average (8%) in 27 cases with no transition metal, which passed, and by 20 (24%) in 14 with one, which missed. Its 16 rates of abstraction are off threefold on average, which passed. Its 12 other rates are off twentyfold, and their changes between like cases by 106%, which missed. The worst are its only two of transition metals: Ti(NMe2)4 with NH3 is ten million times too slow, for no known reason, and Fe(CO)4 with H2, which changes spin, 20,000 times too fast. Its 20 activation energies are off by 7 kJ/mol (42%), which missed. In that order CCSD(T), which lacks that Ti case, is off by 6%, 16%, elevenfold, eightfold and 21%. Four more cases have no calculated rate. Nearly all the rates are of silanes and germanes, and none is of Mo, W, Ru, Rh or Ir, nor of an exchange between centres, a silylation, an addition to an oxo or a transfer of O.", "In 47 random cases with a rate, most of them small, a separate search from other random starts gave one over ten times higher in 1 (2%), by 300,000 times, and over ten times lower in 2.", "DFT refines only the potential's lowest saddle for a stage, unless that fails. ", "No site's model was checked against a measurement on a surface. So a small difference between two sites may be chance."], "molecules": {"SiCl(CH3)3": {"spin": "singlet", "reacting_bonds": ["Si–Cl 2.08 Å, order 1.09"], "charges_e": ["Si +0.39"], "dipole_D": 2.32, "symmetry_number": 3}, "SiH3NHSiH3": {"spin": "singlet", "reacting_bonds": ["H–N 1.01 Å, order 0.91"], "dipole_D": 0.92, "symmetry_number": 2}, "Si(CH3)3(N(SiH3)2)": {"spin": "singlet", "reacting_bonds": ["Si–N 1.75 Å, order 0.99"], "charges_e": ["Si +0.43"], "dipole_D": 1.26, "symmetry_number": 1}, "HCl": {"spin": "singlet", "reacting_bonds": ["H–Cl 1.28 Å, order 0.99"], "dipole_D": 1.26, "symmetry_number": 1}}, "reaction_enthalpy_at_298_K_kJ_mol": {"ωB97M-V": 36.5, "PW6B95-D3(BJ)": 37.0, "PBE0-D3(BJ)": 38.0, "r²SCAN-D4": 39.8, "CCSD(T)": 33.7, "range": "6.1 kJ/mol, 16% of their mean size", "signs": "agree"}, "of_which_zero_point_kJ_mol": -8.1, "reaction_entropy_at_298_K_J_mol_K": -29.7, "ωB97M-V_reaction_free_energy_at_1_bar_kJ_mol": {"100 °C": 47.6, "200 °C": 50.5, "300 °C": 53.2, "400 °C": 55.8}, "paths": [{"whole_spin": "singlet", "tries": 240, "path": "The lowest found. A lower one may exist.", "stages": [{"imaginary_mode_cm-1": "129i", "enthalpy_over_the_free_reactants_at_298_K_kJ_mol": {"ωB97M-V": 117.9, "PW6B95-D3(BJ)": 115.8, "PBE0-D3(BJ)": 114.3, "r²SCAN-D4": 119.9, "CCSD(T)": 123.6, "range": "9.3 kJ/mol, 8% of their mean size", "signs": "agree"}, "of_which_zero_point_kJ_mol": 10.0, "entropy_at_298_K_J_mol_K": -194.6, "parting": ["Si–Cl 2.37 Å, order 0.72", "H–N 1.03 Å, order 0.82"], "forming": ["Si–N 2.09 Å, order 0.57", "H–Cl 2.11 Å, order 0.12"], "charge_on_the_first_reactants_atoms_e": -0.21, "structure_Å": "C 0.00 0.00 0.00; H -0.31 0.15 1.05; H 0.78 -0.77 -0.01; H 0.41 0.95 -0.36; Si -1.48 -0.54 -1.03; C -1.22 -0.43 -2.88; H -2.13 -0.13 -3.43; H -0.47 0.36 -3.08; H -0.85 -1.38 -3.31; C -1.39 -2.39 -0.56; H -0.40 -2.75 -0.89; H -2.14 -3.06 -1.00; H -1.41 -2.54 0.54; Cl -2.24 1.70 -0.82; Si -4.33 -1.61 -2.25; H -5.53 -2.29 -1.72; H -3.40 -2.60 -2.83; H -4.72 -0.60 -3.26; N -3.56 -0.73 -0.91; H -3.78 0.27 -1.01; Si -4.02 -1.21 0.74; H -5.34 -0.61 1.05; H -2.99 -0.71 1.68; H -4.11 -2.69 0.78"}]}], "rates": {"°C": [100, 200, 300, 400], "log10_rate_constant_cm3_per_molecule_and_s": {"ωB97M-V": [-33.1, -29.4, -26.9, -25.2], "PW6B95-D3(BJ)": [-32.8, -29.1, -26.7, -25.0], "PBE0-D3(BJ)": [-32.6, -29.0, -26.6, -24.9], "r²SCAN-D4": [-33.3, -29.6, -27.1, -25.3], "CCSD(T)": [-33.9, -30.0, -27.4, -25.6], "range": [1.3, 1.0, 0.8, 0.7]}, "ωB97M-V_log10_chance_per_collision": [-23.6, -19.9, -17.5, -15.8], "ωB97M-V_limited_at_300_°C_by": "a saddle", "ωB97M-V_tunnelling_factor_at_the_highest_saddle": [1.0, 1.0, 1.0, 1.0]}, "run_times": ["search over shapes, conformers and spins, with the learned potential OrbMol-v2, 4 runs (2 to 22 atoms): 10 to 39 s each on 4 vCPUs (AMD EPYC, Intel Xeon).", "ωB97X-D3(BJ) relaxations and vibrations, and single points in four functionals, in PySCF, 2 runs (14 to 22 atoms): 279 to 1,253 s each on 8 vCPUs (AMD EPYC, Intel Xeon).", "ωB97X-D3(BJ) relaxations and vibrations, and single points in four functionals, in PySCF, 2 runs (2 to 10 atoms): 8 to 154 s each on 4 vCPUs (AMD EPYC, Intel Xeon).", "search for a reaction's path, with the learned potential OrbMol-v2, 2 runs (24 atoms): 1,211 to 2,607 s each on 16 vCPUs (AMD EPYC).", "ωB97X-D3(BJ) saddle search and vibrations, and single points in four functionals, in PySCF (24 atoms): 1,189 s on 16 vCPUs (AMD EPYC).", "CCSD(T) in a triple-zeta basis, and MP2 in that and a quadruple-zeta one, in PySCF, 2 runs (22 to 24 atoms): 2,456 to 4,799 s each on 32 vCPUs (AMD EPYC, Intel Xeon).", "CCSD(T) in a triple-zeta basis, and MP2 in that and a quadruple-zeta one, in PySCF (14 atoms): 504 s on 16 vCPUs (AMD EPYC).", "CCSD(T) in a triple-zeta basis, and MP2 in that and a quadruple-zeta one, in PySCF (10 atoms): 98 s on 8 vCPUs (AMD EPYC).", "CCSD(T) in a triple-zeta basis, and MP2 in that and a quadruple-zeta one, in PySCF (2 atoms): 4 s on 4 vCPUs (AMD EPYC)."]}